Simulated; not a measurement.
{"film": "amorphous Ga–Zn oxide (Ga:Zn = 2:1)", "defect": "a doubly ionised oxygen vacancy", "series": "Oxygen vacancies in whole cells of amorphous In–Ga–Zn oxides, from film to film", "method": "Plane-wave PAW DFT in our DFT code, at the one k-point (¼, ¼, ¼) and at the film's own fixed lattice. r²SCAN found the structures, with the middle of a smooth cutoff at 330 eV in the searches and then at 540 eV. HSE06, DD-PBE0 and HISS are single points at those structures, at 510 eV. DD-PBE0 has 1/ε∞ = 0.313 of exact exchange, by the film's calculated ε∞, and HISS is a double range-separated hybrid. An even number of electrons was relaxed without spin, and then tested for a lower magnetic state in r²SCAN, but not in the hybrids. \"HSE06, relaxed\" has each structure converged again in HSE06. The search alone was at the k-point (½, ½, ½). A site is named by the metals about its O in the perfect film. A vacancy's site is the O's place that is left over when all O are matched to those by the least movement. The vacancy was relaxed at every O, and again with each near O halfway into it. Further starts came from a learned potential, which relaxed nine hard shakes at every O, and annealed the 16 lowest sites for 16 ps at up to 900 K. The neutral vacancy was relaxed at every O and about the lowest ionised forms, with metals drawn together, but had no anneal of its own, which may raise the level. A neutral form counts only if it keeps its electrons, though one that gives them to the conduction band may lie lower. A minimum or a hop wasn't kept if its atoms that move over 0.5 Å (16 or more, for a neutral form) form a chain across the cell, and so join their own images. A glass can relax for good when it's disturbed. So at low or limiting minima the defect was undone and the film relaxed, and any gain of over 0.05 eV was added back there, and at each minimum that is nearer to that film than to the first. That test can miss a gain, so a low site may still owe some of its depth to one. It can also find a gain that a form hadn't taken, which puts that form too high. A vacancy's O was put back in its own place and in other holes, 24 of them for the lowest sites. Hops between those minima were then tried in rounds, the likeliest to carry the flow first, by nudged elastic bands, and each saddle was converged and relaxed down both sides. It gets the lesser of their gains, and lies no lower than either. A converged elastic band also joins its own ends, at its top, and a low one that failed to was run longer, with twice the images. A band can step over a narrow saddle or a gain, or pass through a minimum or a hop that spans the cell, and so may join its ends too low. A minimum's chain across the cell was counted from the first film. But once the search had ended, up to two refused minima of charge +2 were tested further, if they lay over 0.05 eV under the lowest and had no chain as counted from a film that had relaxed for good. Each was kept if it stayed that low after more tests for a gain, and also after allowing for its change against plain vacancies in a cell four times as large. A gain that those tests found was also added back at any kept minimum that is nearer to its film than to every earlier one. The long-range barrier is the top of the lowest way that was found from a site to its own periodic image, over the cell's lowest site, without the zero-point energy. The diffusivity D is that of one defect in equilibrium on the whole periodic network, as the mean of three axes. The search aims at the lowest way in any direction, so D is often that of one channel, which repeats from cell to cell. Rates are from harmonic transition-state theory with quantum modes and no thermal expansion, times Skodje and Truhlar's tunnelling factor for a parabolic barrier. A prefactor is one saddle's rate divided by exp(−barrier/kT), so it includes the zero-point energy, which the barrier leaves out. Every method's rate has r²SCAN's prefactor, in which any other mode within 15 cm⁻¹ of zero counts as 15. The modes are the whole cell's, at the search's settings. A site's share of the time includes its vibrations' free energy, and a rate from the lowest site counts only for that site's share. Only the sites and saddles that matter most were converged at 540 eV, and have their own hybrids and modes. The rest keep the search's energies, moved as those moved on average, though a hybrid can reorder them by a few tenths of an eV. A linear fit of ours, of the hybrids' energies to interatomic distances, then picked any further minima of charge +2 that a hybrid might put under the lowest, and up to three of those were converged too. One was passed over if it lay in another relaxed film, or if its own or a neighbour's undoing showed a gain in r²SCAN, or by that fit one of over half its depth in a hybrid. No value is the fit's. It also picked saddles to converge, where their assumed heights made a hybrid's way across seem too low or too high. A step's free energy is never taken as lower than that of either end. Where unconverged minima more than halved D in that way, the weightiest were converged too. A missed hop would make D too low, and a missed deeper site too high. A real film also has rarer and deeper sites than one cell, and other defects that trap, so fewer defects should move more slowly there. A formation energy has the Fermi level at the same method's conduction edge, with the atoms at rest, counts O from ½O₂ and H from ½H₂, and has Kumagai and Oba's correction for a charge's images, as the mean over the cell's converged structures at that charge. The level is the Fermi level at which the lowest forms that were found at the two charges tie, wherever they lie in the cell. It's counted from that edge, so one in the gap is negative. D is the vacancy's, as the net flow of O that it carries, and not a tracer's. D at the edge is for the Fermi level at the conduction edge, if the ionised vacancy freely becomes the cell's lowest neutral one, which is assumed not to move. That one's hops would raise it, and a lower neutral form would lower it. It leaves out the charge +1, and the change in vibrations between those two. In, Ga and Zn count as bonded to O within 2.65, 2.35 and 2.5 Å, and to H within 2.45, 2.2 and 2.25. A bond to O is broken or made if it passes that by 0.15 Å on both sides.", "film's_making": "The film is modelled by 8 cubic, periodic and stoichiometric cells of 168 atoms, with no surface and no hydrogen of their own. A learned potential cooled each from a melt, at 10 K/ps from 1,900 to 700 K, at no pressure. r²SCAN relaxed the cells to zero pressure, though a cube keeps a shear stress of about 1 GPa, and aged them: it put a vacancy (neutral, and +2) or a proton at each O, or a hydride beside each metal atom, relaxed, undid that and relaxed again, and kept any form that was over 0.04 eV lower with no O–O or metal–metal bond. A wider search can still find lower ones. A sputtered or ALD film isn't made so, and its structure may differ.", "known_errors": "An ionised vacancy's change fills much of so small a cell, so one cell's figures are rough. In six cells of different compositions, r²SCAN's search went on with more starts at every O, about 65% more hops and a longer anneal at 1,000 K. That found a lower way across in three, by 0.10 to 0.32 eV, and moved the barrier by 0.13 eV (root mean square; 9%) and D at 300 °C by 0.9 of a decade. In 12 cells the lowest site and the two weightiest saddles were converged again in a cell eight times as large, in r²SCAN at the lower cutoff and with no new search. The heights of 19 saddles moved by 0.27 eV (root mean square; 19% of the mean barrier), and by up to 0.8, while 5 didn't converge. None of those cells was of lowered density. A minimum that is nearer to several relaxed films than to the first takes the greatest of their gains, which may be too much. At the search's own sites every method takes r²SCAN's gain, which the lowest has in about a third of the cells. Some of a site's depth in a hybrid may be a gain of the film's that r²SCAN lacks. The remaining tests were of single hops in such films. At the full cutoff and with opposite finite differences, 12 hops' r²SCAN prefactors moved by 0.08 of a decade (root mean square; 20%), but the harmonic approximation itself wasn't tested. At the same structures, 31 r²SCAN barriers differed in VASP by 0.05 eV (root mean square; 6%). Against the RPA at the same structures, 36 barriers of defects with H were on average 12% lower in r²SCAN, and 7 to 8% in HSE06 and DD-PBE0, while HISS's scattered by 12%. For 24 of bare vacancies, the root mean square difference was 5% in HSE06 and DD-PBE0, 10% in r²SCAN and 14% in HISS.", "lab_check": "We found no measured barrier or rate that is known to be this defect's, so these values are unchecked. Models of films' anneals and transistors' drift that were built on like calculations have missed their tests against measurements.", "cell": {"name": "cell 2", "atoms": "Ga48 Zn24 O96", "side_Å": 12.77, "film's_density_g/cm³": 5.08, "defects_per_cm³": "5e+20"}, "search": "765 relaxations and 720 tried hops gave 575 minima and 352 saddles that were kept. Of those, 5 sites and 9 tops were converged at 540 eV and kept, which in r²SCAN at 300 °C have 99% of the defect's time and 97% of the resistance. The main ones are given.", "lowest_sites": [{"site": "O 93 (Ga3Zn)", "film's_change": {"furthest_move": "Zn by 1.97 Å", "move_over_0.5_Å": "2 Zn, 2 Ga and 4 O", "bonds_broken": "2 Ga–O and 4 Zn–O", "bonds_made": "4 Ga–O and 4 Zn–O"}, "over_the_lowest_eV": {"r²SCAN": 0.0, "HSE06": 0.01, "DD-PBE0": 0.04, "HISS": 0.12, "HSE06, relaxed": 0.0}, "share_of_the_defect's_time_in_r²SCAN": {"100 °C": "92%", "400 °C": "64%"}}, {"site": "O 93 (Ga3Zn)", "film's_change": {"furthest_move": "O by 1.13 Å", "move_over_0.5_Å": "1 O and 1 Zn", "bonds_broken": "1 Zn–O"}, "over_the_lowest_eV": {"r²SCAN": 0.08, "HSE06": 0.0, "DD-PBE0": 0.0, "HISS": 0.0, "HSE06, relaxed": 0.0}, "share_of_the_defect's_time_in_r²SCAN": {"100 °C": "8%", "400 °C": "26%"}}], "lowest_way_across_in_r²SCAN": {"steps": 15, "sites": "O 128 (GaZn3), O 82 (GaZn3), O 87 (GaZn2), O 93 (Ga3Zn), O 88 (GaZn3), O 102 (Ga2Zn2), O 128 (GaZn3)"}, "limiting_steps": [{"step": "the film rearranges about the defect", "top": "a saddle", "sites": ["GaZn3"], "O_moves_Å": 0.66, "film's_change": {"furthest_move": "O by 0.66 Å", "move_over_0.5_Å": "1 O and 1 Ga", "bonds_broken": "1 Ga–O and 1 Zn–O", "bonds_made": "2 Ga–O"}, "moving_O's_metals": "Ga at 1.84 Å (4 O), Zn at 2.04 Å (4 O), Zn at 2.40 Å (4 O)", "atoms_within_3.5_Å_of_the_moving_O_xyz": "O 0.00 0.00 0.00; Ga -0.04 -1.45 1.14; Zn -0.99 -0.29 -1.76; Ga -0.61 2.11 0.88; Zn 2.27 -0.52 -0.59; O 0.98 -0.95 2.55; O -0.48 2.81 -0.82; O 2.01 0.37 -2.30; O -1.77 -2.19 1.32; Zn 1.26 2.26 -1.74; O 0.67 2.02 2.34; O -0.05 -1.73 -2.82; O -2.37 1.78 1.52; O -0.68 1.19 -3.08; O -2.72 -1.37 -1.61", "imaginary_wavenumber_cm⁻¹": 98, "over_the_lowest_site_eV": {"r²SCAN": 1.7, "HSE06": 1.78, "DD-PBE0": 1.95, "HISS": 2.25, "HSE06, relaxed": 1.79}, "prefactor_from_r²SCAN's_lowest_site_THz": {"100 °C": 4900.0, "200 °C": 3700.0, "300 °C": 3200.0, "400 °C": 2900.0}, "share_of_the_network's_resistance_in_r²SCAN": {"100 °C": "52%", "400 °C": "52%"}}, {"step": "O moves into the vacancy", "top": "a saddle", "sites": ["GaZn3", "Ga2Zn2"], "O_moves_Å": 1.69, "film's_change": {"furthest_move": "O by 1.69 Å", "move_over_0.5_Å": "3 O", "bonds_broken": "1 Ga–O and 2 Zn–O", "bonds_made": "2 Zn–O"}, "moving_O's_metals": "Ga at 1.94 Å (5 O), Zn at 1.99 Å (5 O), Zn at 2.11 Å (5 O)", "atoms_within_3.5_Å_of_the_moving_O_xyz": "O 0.00 0.00 0.00; Ga 0.44 -0.06 -1.89; Zn 0.99 1.66 0.47; Zn 0.92 -1.89 0.24; O 0.00 -1.96 -1.87; O 1.98 1.05 -1.52; Zn -1.90 1.49 1.25; O -2.83 -1.03 -0.22; O -0.96 0.75 -2.77; O 2.21 1.08 1.86; Zn -1.81 -2.17 -1.33; O 2.83 -1.29 0.33; O -0.42 2.62 1.81; O 0.66 -2.00 2.48; Zn 1.29 -0.09 3.13", "imaginary_wavenumber_cm⁻¹": 83, "over_the_lowest_site_eV": {"r²SCAN": 1.67, "HSE06": 1.7, "DD-PBE0": 1.83, "HISS": 2.08, "HSE06, relaxed": 1.7}, "prefactor_from_r²SCAN's_lowest_site_THz": {"100 °C": 870.0, "200 °C": 740.0, "300 °C": 680.0, "400 °C": 640.0}, "share_of_the_network's_resistance_in_r²SCAN": {"100 °C": "24%", "400 °C": "19%"}}, {"step": "the film rearranges about the defect", "top": "a saddle", "sites": ["GaZn3"], "O_moves_Å": 1.53, "film's_change": {"furthest_move": "O by 1.53 Å", "move_over_0.5_Å": "2 O and 1 Zn", "bonds_broken": "1 Ga–O and 1 Zn–O", "bonds_made": "1 Ga–O and 2 Zn–O"}, "moving_O's_metals": "Zn at 1.87 Å (4 O), Ga at 1.89 Å (5 O), Zn at 2.16 Å (5 O)", "atoms_within_3.5_Å_of_the_moving_O_xyz": "O 0.00 0.00 0.00; Zn -1.69 0.29 0.74; Ga 0.85 -0.11 -1.68; Zn 0.24 -2.04 0.68; Ga 0.71 2.27 0.11; O 2.00 -1.46 -0.79; O 1.70 1.53 -1.38; O -0.75 0.69 -2.55; O -1.54 -1.66 1.69; Zn 1.27 0.51 2.48; O 0.35 2.14 1.93; O 1.35 -1.42 2.17; O -2.97 -0.39 -0.77; Ga -2.01 -0.64 -2.42; O -0.78 3.04 -0.66", "imaginary_wavenumber_cm⁻¹": 90, "over_the_lowest_site_eV": {"r²SCAN": 1.66, "HSE06": 1.68, "DD-PBE0": 1.8, "HISS": 2.03, "HSE06, relaxed": 1.67}, "prefactor_from_r²SCAN's_lowest_site_THz": {"100 °C": 480.0, "200 °C": 420.0, "300 °C": 400.0, "400 °C": 380.0}, "share_of_the_network's_resistance_in_r²SCAN": {"100 °C": "19%", "400 °C": "14%"}}, {"step": "O moves into the vacancy", "top": "a saddle", "sites": ["Ga2Zn2", "GaZn3"], "O_moves_Å": 1.72, "film's_change": {"furthest_move": "O by 1.72 Å", "move_over_0.5_Å": "3 O and 1 Zn", "bonds_broken": "2 Zn–O", "bonds_made": "2 Ga–O and 1 Zn–O"}, "moving_O's_metals": "Ga at 1.94 Å (5 O), Zn at 1.99 Å (5 O), Zn at 2.15 Å (5 O)", "atoms_within_3.5_Å_of_the_moving_O_xyz": "O 0.00 0.00 0.00; Ga 0.44 -0.09 -1.89; Zn 1.02 1.65 0.43; Zn 0.94 -1.92 0.22; Zn -1.85 1.47 1.20; O 1.99 0.99 -1.52; O 0.05 -1.98 -1.87; O -2.77 -1.03 -0.25; O -0.92 0.76 -2.79; O 2.21 1.08 1.84; Zn -1.75 -2.23 -1.31; O 2.85 -1.32 0.31; O -0.40 2.67 1.72; O 0.64 -2.08 2.43; Zn 1.29 -0.13 3.07", "imaginary_wavenumber_cm⁻¹": 92, "over_the_lowest_site_eV": {"r²SCAN": 1.63, "HSE06": 1.69, "DD-PBE0": 1.85, "HISS": 2.13, "HSE06, relaxed": 1.7}, "prefactor_from_r²SCAN's_lowest_site_THz": {"100 °C": 2200.0, "200 °C": 1800.0, "300 °C": 1600.0, "400 °C": 1400.0}, "share_of_the_network's_resistance_in_r²SCAN": {"100 °C": "2%", "400 °C": "1%"}, "sets_the_barrier_in": ["r²SCAN", "HSE06", "HSE06, relaxed"]}, {"step": "O moves into the vacancy", "top": "a saddle", "sites": ["Ga2Zn", "Ga3Zn"], "O_moves_Å": 1.8, "film's_change": {"furthest_move": "O by 1.80 Å", "move_over_0.5_Å": "6 O, 1 Ga and 1 Zn", "bonds_broken": "3 Ga–O and 1 Zn–O", "bonds_made": "1 Ga–O and 2 Zn–O"}, "moving_O's_metals": "Ga at 1.79 Å (4 O), Zn at 1.88 Å (4 O)", "atoms_within_3.5_Å_of_the_moving_O_xyz": "O 0.00 0.00 0.00; Ga -1.35 0.74 -0.91; Zn 1.51 -0.92 -0.63; Ga 1.20 2.03 -0.70; O -0.31 0.16 2.69; O -2.52 0.92 0.59; O 2.22 0.68 -1.52; O -0.42 2.20 -1.67; Zn 1.50 0.79 2.26; O 2.60 -0.55 1.11; Zn -0.65 -2.83 0.03; O 1.36 2.32 1.10; O -2.00 -0.29 -2.22; Ga -1.59 1.47 2.23; O 0.99 -2.81 -0.89; O -2.46 -2.29 0.03", "imaginary_wavenumber_cm⁻¹": 152, "over_the_lowest_site_eV": {"r²SCAN": 1.73, "HSE06": 1.72, "DD-PBE0": 1.8, "HISS": 1.91, "HSE06, relaxed": 1.73}, "prefactor_from_r²SCAN's_lowest_site_THz": {"100 °C": 210.0, "200 °C": 200.0, "300 °C": 200.0, "400 °C": 190.0}, "share_of_the_network's_resistance_in_r²SCAN": {"100 °C": "1%", "400 °C": "1%"}, "sets_the_barrier_in": ["DD-PBE0"]}, {"step": "the film rearranges about the defect", "top": "a saddle", "sites": ["Ga3Zn"], "O_moves_Å": 1.7, "film's_change": {"furthest_move": "O by 1.70 Å", "move_over_0.5_Å": "4 O and 1 Zn", "bonds_broken": "2 Ga–O", "bonds_made": "2 Zn–O"}, "moving_O's_metals": "Ga at 1.80 Å (4 O), Zn at 1.87 Å (4 O)", "atoms_within_3.5_Å_of_the_moving_O_xyz": "O 0.00 0.00 0.00; Ga 1.64 -0.63 0.38; Zn -1.41 0.73 0.98; Zn 1.13 1.14 -2.01; O 2.45 0.15 -1.08; O -0.95 2.66 0.63; O -1.38 -0.83 2.43; O 2.14 -0.05 2.05; Ga -1.25 -2.38 1.33; O -0.41 -3.08 -0.15; O -0.46 1.11 -2.96; Zn 0.76 2.92 1.08; O 2.20 -2.42 0.08", "imaginary_wavenumber_cm⁻¹": 118, "over_the_lowest_site_eV": {"r²SCAN": 1.69, "HSE06": 1.7, "DD-PBE0": 1.79, "HISS": 1.95, "HSE06, relaxed": 1.7}, "prefactor_from_r²SCAN's_lowest_site_THz": {"100 °C": 210.0, "200 °C": 200.0, "300 °C": 200.0, "400 °C": 200.0}, "share_of_the_network's_resistance_in_r²SCAN": {"100 °C": "0%", "400 °C": "0%"}, "sets_the_barrier_in": ["HISS"]}], "long-range_barrier_eV": {"r²SCAN": 1.62, "HSE06": 1.69, "DD-PBE0": 1.8, "HISS": 1.95, "HSE06, relaxed": 1.7}, "its_range_across_methods": {"eV": 0.33, "percent_of_their_mean": 19}, "that_barrier_plus_the_lowest_site's_formation_energy_eV": {"r²SCAN": 4.59, "HSE06": 5.07, "DD-PBE0": 6.35, "HISS": 6.28, "HSE06, relaxed": 5.12}, "plainly_relaxed_vacancies_over_the_lowest_site_in_r²SCAN_eV": {"least": 0.08, "median": 2.02}, "level_(+2/0)_between_the_lowest_forms,_from_the_conduction_edge_eV": {"r²SCAN": -0.04, "HSE06": -0.3, "DD-PBE0": -0.8, "HISS": -0.5, "HSE06, relaxed": -0.32}, "diffusivity": {"100 °C": {"log10_of_D_in_cm²/s": {"r²SCAN": -21.3, "HSE06": -22.1, "DD-PBE0": -23.8, "HISS": -26.4, "HSE06, relaxed": -22.1}, "range_in_decades": 5.1, "log10_of_D_at_the_edge": {"r²SCAN": -22.5, "HSE06": -29.8, "DD-PBE0": -45.3, "HISS": -39.8, "HSE06, relaxed": -30.5}}, "200 °C": {"log10_of_D_in_cm²/s": {"r²SCAN": -16.6, "HSE06": -17.5, "DD-PBE0": -18.8, "HISS": -20.9, "HSE06, relaxed": -17.5}, "range_in_decades": 4.3, "log10_of_D_at_the_edge": {"r²SCAN": -17.5, "HSE06": -23.5, "DD-PBE0": -35.7, "HISS": -31.5, "HSE06, relaxed": -24.1}}, "300 °C": {"log10_of_D_in_cm²/s": {"r²SCAN": -13.6, "HSE06": -14.4, "DD-PBE0": -15.5, "HISS": -17.3, "HSE06, relaxed": -14.4}, "range_in_decades": 3.7}, "400 °C": {"log10_of_D_in_cm²/s": {"r²SCAN": -11.5, "HSE06": -12.2, "DD-PBE0": -13.2, "HISS": -14.8, "HSE06, relaxed": -12.3}, "range_in_decades": 3.2, "log10_of_D_at_the_edge": {"r²SCAN": -12.1, "HSE06": -16.4, "DD-PBE0": -25.0, "HISS": -22.1, "HSE06, relaxed": -16.8}}}, "Arrhenius_fit_of_D": {"activation_energy_eV": {"r²SCAN": 1.63, "HSE06": 1.63, "DD-PBE0": 1.77, "HISS": 1.94, "HSE06, relaxed": 1.63}, "log10_of_D0_in_cm²/s": {"r²SCAN": 0.7, "HSE06": 0.0, "DD-PBE0": 0.1, "HISS": -0.2, "HSE06, relaxed": 0.0}}, "notes": ["The defect was undone at 54 minima of charge +2, and the film gained under 0.05 eV at each.", "At 1 of these sites and saddles the modes failed, or didn't suit a minimum or a saddle, so the others' stand in."], "run_times": ["rough r²SCAN relaxations of a search, in our DFT code, 171 runs (168 atoms): 54 to 1,328 s each on 4 vCPUs (AMD EPYC, Intel Xeon).", "rough r²SCAN searches for saddles, from guesses or nudged elastic bands, with their descents, in our DFT code, 630 runs (167 atoms): 82 to 4,757 s each on 4 vCPUs (AMD EPYC, Intel Xeon).", "r²SCAN relaxation and single point, in our DFT code, 5 runs (167 atoms): 178 to 589 s each on 8 vCPUs (AMD EPYC, Intel Xeon).", "single points in HSE06, DD-PBE0, HISS, with the search for lower states, in our DFT code, 14 runs (167 atoms): 38 to 62 s each on one H100.", "HSE06 relaxation and single point, in our DFT code, 5 runs (167 atoms): 20 to 26 s each on one H100.", "the whole cell's rough r²SCAN force constants, by finite differences, in our DFT code, 14 runs (167 atoms): 112 to 166 s each on one H100.", "r²SCAN saddle search and single point, in our DFT code, 9 runs (167 atoms): 199 to 876 s each on 8 vCPUs (AMD EPYC, Intel Xeon).", "HSE06 saddle search and single point, in our DFT code, 9 runs (167 atoms): 24 to 46 s each on one H100.", "the molecule O₂ in each method, in our DFT code (2 atoms): 43 s on one H200."]}